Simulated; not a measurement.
{"film": "amorphous In–Ga–Zn oxide (In:Ga:Zn = 1:3:6)", "defect": "an oxygen vacancy", "series": "Oxygen vacancies in amorphous In–Ga–Zn oxide (In:Ga:Zn = 1:3:6), from site to site", "method": "Plane-wave PAW DFT in our DFT code, at the one k-point (¼, ¼, ¼) and at the film's own fixed lattice. r²SCAN found the structures, with the middle of a smooth cutoff at 330 eV in the searches and then at 540 eV. HSE06, DD-PBE0 and HISS are single points at those structures, at 510 eV. DD-PBE0 has 1/ε∞ = 0.288 of exact exchange, by the film's calculated ε∞, and HISS is a double range-separated hybrid. An even number of electrons was relaxed without spin, and then tested for a lower magnetic state in r²SCAN, but in the hybrids only at saddles with a narrow gap. \"HSE06, relaxed\" is no single point, but has each structure converged again in HSE06. At each charge DFT relaxed starting structures about the site, and for a full shell that stayed there a learned potential proposed more. The lowest form at the site was taken, which needn't be the lowest in the cell. Where hops were searched, it then settled, step by step, into any lower minimum that it reaches with its electrons kept, either over less than 0.2 eV or, if that minimum is no hop away, by a way no higher than its lowest hop. Values are for the settled form unless they say otherwise. A vacancy lies at that O site of the perfect film which is left over when all O are matched to those by the least movement, so it can move while trapped electrons stay on some of the same metals. An ionised one often settles at another site, and its main level then includes that move. Annealing, which wasn't done, would let an ionised one find lower sites and the glass close up further about it, and so raise its levels. A hop moves an O or H by over 1.5 Å to another site, or changes what an H is bonded to. It keeps any trapped electrons at every minimum and saddle on its way, and in r²SCAN has a barrier back of at least 0.15 eV. Its barrier is r²SCAN's highest saddle over the start, with no zero-point energy or correction for images. Where it has several, those within 0.1 eV of that one were tested too, and some lower ones, as where its prefactor is large. Its rate adds the waiting time over any of them that lengthens the wait by a quarter or more in some method. An untested one may still be the slowest. A rate is along that one way, and counts no time in any minimum but the start. A hop's end may fall further. A single hop may be undone, so these aren't the activation energies of diffusion. Climbing-image nudged elastic bands (NEBs) ran towards the likeliest neighbouring minima. A saddle was sought at each hump, and any that converged was relaxed down both sides, until saddles, or NEBs with no hump, joined the two ends, or a few rounds had run. The lowest hops found are given, with each sort of end in turn. Rates are from harmonic transition-state theory with quantum modes and no thermal expansion, times Skodje and Truhlar's tunnelling factor for a parabolic barrier. A prefactor is one saddle's rate divided by exp(−barrier/kT), so it includes the zero-point energy, which the barrier leaves out. Every method's rate has r²SCAN's prefactor, in which any other mode within 15 cm⁻¹ of zero counts as 15. The modes are the whole cell's, at the lower cutoff. Structures and charges are r²SCAN's. In, Ga and Zn count as bonded to O within 2.65, 2.35 and 2.5 Å, and to H within 2.45, 2.2 and 2.25. A bond to O is broken or made if it passes that by 0.15 Å on both sides. Coordinates are in Å from the O, the vacant site, the H or the middle of two H.", "film's_making": "The film is modelled by 8 cubic, periodic and stoichiometric cells of 154 atoms, with no surface and no hydrogen of their own. A learned potential cooled each from a melt, at 10 K/ps from 1,900 to 700 K, at no pressure. r²SCAN relaxed the cells to zero pressure, though a cube keeps a shear stress of about 1 GPa, and aged them: it put a vacancy (neutral, and +2) or a proton at each O, or a hydride beside each metal atom, relaxed, undid that and relaxed again, and kept any form that was over 0.04 eV lower with no O–O or metal–metal bond. A wider search can still find lower ones. A sputtered or ALD film isn't made so, and its structure may differ.", "known_errors": "At 34 sites r²SCAN's search was repeated with twice the effort and another seed. Of their 50 lowest barriers, 37 stayed within 0.05 eV. The rest moved by a median of 24%, and three several-fold, mostly as the defect began in another form. At the full cutoff and with opposite finite differences, 12 hops' r²SCAN prefactors moved by 0.08 of a decade (root mean square; 20%), but the harmonic approximation itself wasn't tested. Converged again in cells eight times as large, in r²SCAN at the lower cutoff, 61 barriers moved by 0.10 eV (root mean square; 12% of their mean), and most where the defect rearranges the film widely. Nine more had saddles whose filled level lay over r²SCAN's conduction edge or within 0.3 eV of it, and at least four of those ionised. Even with their electrons kept at the defect, the nine fell by 25% on average (17% in HSE06 at those structures), and two by over 75%. At the same structures, 31 r²SCAN barriers differed in VASP by 0.05 eV (root mean square; 6%). Against the RPA at the same structures, 36 barriers of defects with H were on average 12% lower in r²SCAN, and 7 to 8% in HSE06 and DD-PBE0, while HISS's scattered by 12%. For 24 of bare vacancies, the root mean square difference was 5% in HSE06 and DD-PBE0, 10% in r²SCAN and 14% in HISS. ", "lab_check": "We found no measured barrier or rate that is known to be this defect's, so these values are unchecked. Models of films' anneals and transistors' drift that were built on like calculations have missed their tests against measurements.", "cell": {"atoms": "In7 Ga21 Zn42 O84", "side_Å": 12.48, "film's_density_g/cm³": 5.44}, "site": "cell 8, site 110 (GaZn3), an O that was chosen at random, apart from its cell's others", "charges": [{"charge": "+2", "start": {"vacant_O_site_in_the_perfect_film,_which_isn't_the_chosen_one": {"its_metals_(and_how_many_O_each_has)": "Zn at 1.98 Å (4 O), Zn at 2.00 Å (4 O), Zn at 2.07 Å (4 O), In at 2.15 Å (6 O)", "Bader_charge_e": -1.29, "electron's_potential_energy_over_the_mean_at_O_eV": 0.37}}, "search": "28 relaxations at neighbouring places, 63 NEBs and 61 saddles", "hops": [{"hop": "the vacancy moves", "saddles_on_the_way": 3, "film's_change": {"furthest_move": "O by 1.82 Å", "move_over_0.5_Å": "3 O and 1 Zn", "bonds_broken": "1 In–O and 3 Zn–O", "bonds_made": "4 Zn–O"}, "saddle": {"its_unstable_mode_moves_most": "O", "moving_O's_metals": "Zn at 1.87 Å (4 O), Zn at 1.98 Å (5 O), In at 2.03 Å (5 O)", "atoms_within_3.5_Å_of_the_moving_O_xyz": "O 0.00 0.00 0.00; Zn 0.45 1.44 -1.11; Zn 1.02 -0.92 1.43; In -1.96 -0.25 0.45; O -0.71 -0.63 2.45; O 2.52 -1.23 0.17; Zn 1.34 -2.54 -0.73; In -0.44 1.68 2.50; O 2.29 1.16 -1.67; O -2.28 1.51 1.47; O -2.71 0.13 -1.65; O 0.34 3.17 -0.32; O 0.44 -3.01 1.02; O -0.67 1.51 -2.82; Zn -1.47 -0.18 -3.15", "imaginary_wavenumber_cm⁻¹": 100}, "end": {"metals_about_the_emptied_site": "In2Zn2"}, "end_over_the_start_eV": {"r²SCAN": 0.2, "HSE06": 0.2, "DD-PBE0": 0.2, "HISS": 0.21, "HSE06, relaxed": 0.2}, "barrier_eV": {"r²SCAN": 0.49, "HSE06": 0.51, "DD-PBE0": 0.5, "HISS": 0.47, "HSE06, relaxed": 0.51}, "barrier's_range_across_methods": {"eV": 0.03, "percent_of_their_mean": 7}, "zero-point_change_eV": 0.01, "rates": {"100 °C": {"prefactor_THz": 1.4, "log10_of_the_rate_per_second": {"r²SCAN": 5.5, "HSE06": 5.3, "DD-PBE0": 5.4, "HISS": 5.7, "HSE06, relaxed": 5.3}, "range_in_decades": 0.5}, "250 °C": {"prefactor_THz": 1.5, "log10_of_the_rate_per_second": {"r²SCAN": 7.4, "HSE06": 7.3, "DD-PBE0": 7.4, "HISS": 7.6, "HSE06, relaxed": 7.3}, "range_in_decades": 0.3}, "400 °C": {"prefactor_THz": 1.6, "log10_of_the_rate_per_second": {"r²SCAN": 8.5, "HSE06": 8.4, "DD-PBE0": 8.5, "HISS": 8.6, "HSE06, relaxed": 8.4}, "range_in_decades": 0.3}}}, {"hop": "the vacancy moves", "saddles_on_the_way": 4, "at_the_highest": "a rearrangement on the way", "film's_change": {"furthest_move": "O by 2.51 Å", "move_over_0.5_Å": "6 O, 1 Ga and 1 In", "bonds_broken": "1 In–O, 2 Ga–O and 4 Zn–O", "bonds_made": "2 In–O, 1 Ga–O and 5 Zn–O"}, "saddle": {"its_unstable_mode_moves_most": "Ga", "moving_O's_metals": "Ga at 1.93 Å (4 O), Zn at 2.08 Å (4 O), In at 2.31 Å (5 O)", "atoms_within_3.5_Å_of_the_moving_O_xyz": "O 0.00 0.00 0.00; Ga -0.72 -1.66 -0.66; Zn 0.11 0.29 2.05; In -1.29 1.76 -0.74; Ga 2.32 -0.14 -0.96; O -1.05 -1.20 -2.38; O 1.93 1.07 1.93; O -2.34 -1.77 0.25; O 2.32 1.67 -1.19; O 0.01 3.10 0.30; Zn 1.92 2.48 0.63; O -0.01 -3.39 -0.45; O 0.15 -1.18 3.24; O 2.25 -1.44 -2.23; O -0.65 2.18 -2.65", "imaginary_wavenumber_cm⁻¹": 118}, "end": {"metals_about_the_emptied_site": "InZn2"}, "end_over_the_start_eV": {"r²SCAN": 0.36, "HSE06": 0.41, "DD-PBE0": 0.41, "HISS": 0.4, "HSE06, relaxed": 0.4}, "barrier_eV": {"r²SCAN": 1.36, "HSE06": 1.49, "DD-PBE0": 1.52, "HISS": 1.56, "HSE06, relaxed": 1.49}, "barrier's_range_across_methods": {"eV": 0.2, "percent_of_their_mean": 13}, "zero-point_change_eV": -0.01, "rates": {"100 °C": {"prefactor_THz": 5.3, "log10_of_the_rate_per_second": {"r²SCAN": -5.6, "HSE06": -7.4, "DD-PBE0": -7.8, "HISS": -8.3, "HSE06, relaxed": -7.5}, "range_in_decades": 2.7}, "250 °C": {"prefactor_THz": 5.3, "log10_of_the_rate_per_second": {"r²SCAN": -0.4, "HSE06": -1.6, "DD-PBE0": -1.9, "HISS": -2.3, "HSE06, relaxed": -1.7}, "range_in_decades": 1.9}, "400 °C": {"prefactor_THz": 5.3, "log10_of_the_rate_per_second": {"r²SCAN": 2.6, "HSE06": 1.6, "DD-PBE0": 1.3, "HISS": 1.1, "HSE06, relaxed": 1.5}, "range_in_decades": 1.5}}}, {"hop": "the vacancy moves", "saddles_on_the_way": 2, "at_the_highest": "a rearrangement on the way", "film's_change": {"furthest_move": "O by 2.64 Å", "move_over_0.5_Å": "3 O, 1 Ga and 2 Zn", "bonds_broken": "2 Ga–O and 3 Zn–O", "bonds_made": "1 In–O, 1 Ga–O and 3 Zn–O"}, "saddle": {"its_unstable_mode_moves_most": "Ga", "moving_O's_metals": "Zn at 1.92 Å (4 O), Zn at 1.94 Å (5 O), Zn at 2.06 Å (5 O)", "imaginary_wavenumber_cm⁻¹": 119}, "end": {"metals_about_the_emptied_site": "GaZn2"}, "end_over_the_start_eV": {"r²SCAN": 0.47, "HSE06": 0.43, "DD-PBE0": 0.39, "HISS": 0.29, "HSE06, relaxed": 0.43}, "barrier_eV": {"r²SCAN": 1.38, "HSE06": 1.44, "DD-PBE0": 1.46, "HISS": 1.52, "HSE06, relaxed": 1.45}, "barrier's_range_across_methods": {"eV": 0.14, "percent_of_their_mean": 10}, "zero-point_change_eV": -0.02, "rates": {"100 °C": {"prefactor_THz": 14.0, "log10_of_the_rate_per_second": {"r²SCAN": -5.5, "HSE06": -6.3, "DD-PBE0": -6.6, "HISS": -7.3, "HSE06, relaxed": -6.4}, "range_in_decades": 1.9}, "250 °C": {"prefactor_THz": 13.0, "log10_of_the_rate_per_second": {"r²SCAN": -0.1, "HSE06": -0.8, "DD-PBE0": -0.9, "HISS": -1.5, "HSE06, relaxed": -0.8}, "range_in_decades": 1.3}, "400 °C": {"prefactor_THz": 13.0, "log10_of_the_rate_per_second": {"r²SCAN": 2.8, "HSE06": 2.3, "HISS": 1.8, "HSE06, relaxed": 2.3}, "range_in_decades": 1.0}}}]}, {"charge": "0", "start": {"vacant_O_site_in_the_perfect_film": {"its_metals_(and_how_many_O_each_has)": "Ga at 1.86 Å (4 O), Zn at 2.02 Å (4 O), Zn at 2.03 Å (4 O), Zn at 2.11 Å (4 O)", "Bader_charge_e": -1.31, "electron's_potential_energy_over_the_mean_at_O_eV": -0.41}, "trapped_electrons": {"of_the_highest_filled_level": "Ga with 3 O has 19% (and gains 0.70 e), Zn with 3 O has 17% (and gains 0.43 e)", "closest_of_those_metals": "Ga–Zn at 2.56 Å, against 3.50 in the perfect film"}}, "search": "14 relaxations at neighbouring places, 32 NEBs and 29 saddles", "ionising": "It can give electrons to the conduction band. In r²SCAN the lowest such way found has its top 1.09 eV over the start. That is only an upper bound, and has no rate, since the band lies well over its true edge at this k-point.", "hops": [{"hop": "the vacancy moves", "saddles_on_the_way": 3, "film's_change": {"furthest_move": "O by 3.02 Å", "move_over_0.5_Å": "9 O, 2 Ga and 3 Zn", "bonds_broken": "2 Ga–O and 5 Zn–O", "bonds_made": "1 In–O, 1 Ga–O and 9 Zn–O"}, "saddle": {"its_unstable_mode_moves_most": "O", "moving_O's_metals": "Ga at 1.90 Å (3 O), Zn at 2.01 Å (4 O), Ga at 2.13 Å (5 O)", "atoms_within_3.5_Å_of_the_moving_O_xyz": "O 0.00 0.00 0.00; Ga -0.14 -1.38 -1.29; Zn 0.46 -1.13 1.59; Ga -1.12 1.21 1.35; O 0.20 0.59 2.56; O -1.21 2.37 -0.12; Ga 0.38 2.56 -0.94; O 2.12 -1.89 0.99; O -0.38 -0.59 -3.00; O 1.59 -2.06 -1.69; Zn 3.09 -0.55 -0.05; O -2.87 0.53 1.22; Zn -3.05 -1.09 0.10", "imaginary_wavenumber_cm⁻¹": 96}, "end": {"trapped_electrons": {"of_the_highest_filled_level": "Ga with 3 O has 18% (and gains 0.66 e), Zn with 3 O has 18% (and gains 0.41 e)", "closest_of_those_metals": "Ga–Zn at 2.44 Å, against 4.13 in the perfect film"}, "metals_about_the_emptied_site": "Ga2Zn"}, "end_over_the_start_eV": {"r²SCAN": 0.7, "HSE06": 0.75, "DD-PBE0": 0.74, "HISS": 0.79, "HSE06, relaxed": 0.75}, "barrier's_range_across_methods": {"eV": 0.31, "percent_of_their_mean": 14}, "zero-point_change_eV": -0.02, "rates": {"100 °C": {"prefactor_THz": 24.0, "log10_of_the_rate_per_second": {"r²SCAN": -14.1, "HSE06": -15.8, "DD-PBE0": -16.4, "HISS": -18.4, "HSE06, relaxed": -15.9}, "range_in_decades": 4.2}, "250 °C": {"prefactor_THz": 23.0, "log10_of_the_rate_per_second": {"r²SCAN": -6.3, "HSE06": -7.5, "DD-PBE0": -7.9, "HISS": -9.3, "HSE06, relaxed": -7.5}, "range_in_decades": 3.0}, "400 °C": {"prefactor_THz": 23.0, "log10_of_the_rate_per_second": {"r²SCAN": -1.9, "HSE06": -2.8, "DD-PBE0": -3.1, "HISS": -4.2, "HSE06, relaxed": -2.9}, "range_in_decades": 2.4}}, "notes": ["At the end, in r²SCAN, the highest filled level lies over the conduction edge or within 0.3 eV of it, so in a larger cell the band may take its electrons."]}], "notes": ["Its first way out only rearranged the O about it, while its electrons stayed on the same two metals. The search went on past such minima, and counted them as its own site."]}], "note_on_the_runs": "A run of rough relaxations has up to four, with the time of all and the steps of the longest.", "run_times": ["rough r²SCAN relaxations of a search, in our DFT code, 14 runs (153 atoms): 60 to 297 s each on 8 vCPUs (AMD EPYC, Intel Xeon).", "rough r²SCAN bands, with their saddles and descents, in our DFT code, 91 runs (153 atoms): 60 to 2,830 s each on 8 vCPUs (AMD EPYC, Intel Xeon).", "r²SCAN saddle search and single point, in our DFT code, 5 runs (153 atoms): 179 to 356 s each on 8 vCPUs (AMD EPYC, Intel Xeon).", "single points in HSE06, DD-PBE0, HISS, with the search for lower states, in our DFT code, 6 runs (153 atoms): 538 to 4,314 s each on 16 vCPUs (AMD EPYC, Intel Xeon).", "HSE06 saddle search and single point, in our DFT code, 2 runs (153 atoms): 554 to 1,602 s each on 16 vCPUs (AMD EPYC, Intel Xeon).", "r²SCAN relaxation and single point, in our DFT code, 4 runs (153 atoms): 140 to 163 s each on 8 vCPUs (AMD EPYC).", "HSE06 relaxation and single point, in our DFT code, 3 runs (153 atoms): 22 to 32 s each on one H100.", "the whole cell's rough r²SCAN force constants, by finite differences, in our DFT code, 4 runs (153 atoms): 142 to 200 s each on one H100.", "single points in HSE06, DD-PBE0, HISS, with the search for lower states, in our DFT code, 2 runs (153 atoms): 41 to 56 s each on one H100.", "HSE06 saddle search and single point, in our DFT code, 2 runs (153 atoms): 24 to 31 s each on one H100.", "HSE06 relaxation and single point, in our DFT code (153 atoms): 937 s on 16 vCPUs (Intel Xeon).", "the whole cell's rough r²SCAN force constants, by finite differences, in our DFT code, 3 runs (153 atoms): 8,449 to 16,407 s each on 4 vCPUs (AMD EPYC, Intel Xeon).", "rough r²SCAN bands, with their saddles and descents, in our DFT code, 4 runs (153 atoms): 25 to 80 s each on one H100.", "single points in r²SCAN, HSE06, DD-PBE0, HISS, with the search for lower states, in our DFT code, 2 runs (153 atoms): 37 to 38 s each on one H100."]}